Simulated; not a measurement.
{"series": "Diffusion of P along the Σ7 (21-30)[0001] symmetric tilt boundary of metals", "what_changes": "the host", "about": "These values are gathered from the members' own records, and the series may have further members that aren't given here. A pair of members is compared in the methods that have both. The methods disagree on it if two put it in opposite orders, each by more than any stated margin, and it's otherwise too close to tell if one is within that margin. Signs are counted likewise. A percentage is null where the mean size is within the margin. Agreement between methods doesn't show that they're right.", "quantities": [{"quantity": "activation energy in the easiest direction, in eV", "methods_and_checks": [{"for": ["Co (hcp)"], "about": "Each activation energy counts from the lowest state in its own cell, so a boundary that binds the mover can have a higher one than the crystal and still carry more. H, B, C, N and O were made to travel only as interstitials. This sort missed its lab check, of activation energies in metals. Differences between guests in one metal were off by 0.41 eV, or 148% of their measured size. Differences between metals' self-diffusion were off by 0.50 eV, or 54% of their measured size. Most guests' measurements are of the triple product, which includes segregation, and were compared with the route's top over the guest in the perfect crystal. The median of three of our higher-energy boundaries stood for a polycrystal. Each was taken in its easiest direction, though a real polycrystal needs the harder ones too."}, {"for": ["Ru (hcp)"], "about": "r²SCAN forms and saddles in the DFT code, from a learned potential's search, with the other methods as single points on those structures, scaled to their own lattices. They're at 0 K, with one defect in a small periodic cell. Each activation energy counts from the lowest state in its own cell, so a boundary that binds the mover can have a higher one than the crystal and still carry more. H, B, C, N and O were made to travel only as interstitials. This sort missed its lab check, of activation energies in metals. Differences between guests in one metal were off by 0.41 eV, or 148% of their measured size. Differences between metals' self-diffusion were off by 0.50 eV, or 54% of their measured size. Most guests' measurements are of the triple product, which includes segregation, and were compared with the route's top over the guest in the perfect crystal. The median of three of our higher-energy boundaries stood for a polycrystal. Each was taken in its easiest direction, though a real polycrystal needs the harder ones too."}], "members": [{"member": "Co (hcp)"}, {"member": "Ru (hcp)", "note": "For P as an interstitial, or on a site beside an interstitial Ru atom, at the boundary: in this narrow cell it can travel through its periodic image, by a closed row of displaced atoms or by leaving a part of itself behind, which is no lone defect's route. Such forms, and the hops whose proposed paths do so, were set aside. ", "r²SCAN": 1.51, "PBEsol": 1.69, "RPBE": 1.39}]}, {"quantity": "segregation energy of the lowest state, in eV (negative where it's bound)", "methods_and_checks": [{"for": ["Co (hcp)"], "about": "Each activation energy counts from the lowest state in its own cell, so a boundary that binds the mover can have a higher one than the crystal and still carry more. H, B, C, N and O were made to travel only as interstitials. This sort missed its lab check, of activation energies in metals. Differences between guests in one metal were off by 0.41 eV, or 148% of their measured size. Differences between metals' self-diffusion were off by 0.50 eV, or 54% of their measured size. Most guests' measurements are of the triple product, which includes segregation, and were compared with the route's top over the guest in the perfect crystal. The median of three of our higher-energy boundaries stood for a polycrystal. Each was taken in its easiest direction, though a real polycrystal needs the harder ones too."}, {"for": ["Ru (hcp)"], "about": "r²SCAN forms and saddles in the DFT code, from a learned potential's search, with the other methods as single points on those structures, scaled to their own lattices. They're at 0 K, with one defect in a small periodic cell. Each activation energy counts from the lowest state in its own cell, so a boundary that binds the mover can have a higher one than the crystal and still carry more. H, B, C, N and O were made to travel only as interstitials. This sort missed its lab check, of activation energies in metals. Differences between guests in one metal were off by 0.41 eV, or 148% of their measured size. Differences between metals' self-diffusion were off by 0.50 eV, or 54% of their measured size. Most guests' measurements are of the triple product, which includes segregation, and were compared with the route's top over the guest in the perfect crystal. The median of three of our higher-energy boundaries stood for a polycrystal. Each was taken in its easiest direction, though a real polycrystal needs the harder ones too."}], "members": [{"member": "Co (hcp)"}, {"member": "Ru (hcp)", "note": "For P as an interstitial, or on a site beside an interstitial Ru atom, at the boundary: in this narrow cell it can travel through its periodic image, by a closed row of displaced atoms or by leaving a part of itself behind, which is no lone defect's route. Such forms, and the hops whose proposed paths do so, were set aside. ", "r²SCAN": -2.17, "PBEsol": -2.19, "RPBE": -2.04}]}, {"quantity": "activation energy in the easiest direction less the perfect crystal's, in eV", "methods_and_checks": [{"for": ["Co (hcp)"], "about": "Each activation energy counts from the lowest state in its own cell, so a boundary that binds the mover can have a higher one than the crystal and still carry more. H, B, C, N and O were made to travel only as interstitials. This sort missed its lab check, of activation energies in metals. Differences between guests in one metal were off by 0.41 eV, or 148% of their measured size. Differences between metals' self-diffusion were off by 0.50 eV, or 54% of their measured size. Most guests' measurements are of the triple product, which includes segregation, and were compared with the route's top over the guest in the perfect crystal. The median of three of our higher-energy boundaries stood for a polycrystal. Each was taken in its easiest direction, though a real polycrystal needs the harder ones too."}, {"for": ["Ru (hcp)"], "about": "r²SCAN forms and saddles in the DFT code, from a learned potential's search, with the other methods as single points on those structures, scaled to their own lattices. They're at 0 K, with one defect in a small periodic cell. Each activation energy counts from the lowest state in its own cell, so a boundary that binds the mover can have a higher one than the crystal and still carry more. H, B, C, N and O were made to travel only as interstitials. This sort missed its lab check, of activation energies in metals. Differences between guests in one metal were off by 0.41 eV, or 148% of their measured size. Differences between metals' self-diffusion were off by 0.50 eV, or 54% of their measured size. Most guests' measurements are of the triple product, which includes segregation, and were compared with the route's top over the guest in the perfect crystal. The median of three of our higher-energy boundaries stood for a polycrystal. Each was taken in its easiest direction, though a real polycrystal needs the harder ones too."}], "members": [{"member": "Co (hcp)"}, {"member": "Ru (hcp)", "note": "For P as an interstitial, or on a site beside an interstitial Ru atom, at the boundary: in this narrow cell it can travel through its periodic image, by a closed row of displaced atoms or by leaving a part of itself behind, which is no lone defect's route. Such forms, and the hops whose proposed paths do so, were set aside. ", "r²SCAN": -2.11, "PBEsol": -2.28, "RPBE": -1.96}]}, {"quantity": "activation energy of that mover's dilute flux in the easiest direction less the perfect crystal's, in eV (with the segregation energy counted)", "methods_and_checks": [{"for": ["Co (hcp)"], "about": "Each activation energy counts from the lowest state in its own cell, so a boundary that binds the mover can have a higher one than the crystal and still carry more. H, B, C, N and O were made to travel only as interstitials. This sort missed its lab check, of activation energies in metals. Differences between guests in one metal were off by 0.41 eV, or 148% of their measured size. Differences between metals' self-diffusion were off by 0.50 eV, or 54% of their measured size. Most guests' measurements are of the triple product, which includes segregation, and were compared with the route's top over the guest in the perfect crystal. The median of three of our higher-energy boundaries stood for a polycrystal. Each was taken in its easiest direction, though a real polycrystal needs the harder ones too."}, {"for": ["Ru (hcp)"], "about": "r²SCAN forms and saddles in the DFT code, from a learned potential's search, with the other methods as single points on those structures, scaled to their own lattices. They're at 0 K, with one defect in a small periodic cell. Each activation energy counts from the lowest state in its own cell, so a boundary that binds the mover can have a higher one than the crystal and still carry more. H, B, C, N and O were made to travel only as interstitials. This sort missed its lab check, of activation energies in metals. Differences between guests in one metal were off by 0.41 eV, or 148% of their measured size. Differences between metals' self-diffusion were off by 0.50 eV, or 54% of their measured size. Most guests' measurements are of the triple product, which includes segregation, and were compared with the route's top over the guest in the perfect crystal. The median of three of our higher-energy boundaries stood for a polycrystal. Each was taken in its easiest direction, though a real polycrystal needs the harder ones too."}], "members": [{"member": "Co (hcp)"}, {"member": "Ru (hcp)", "note": "For P as an interstitial, or on a site beside an interstitial Ru atom, at the boundary: in this narrow cell it can travel through its periodic image, by a closed row of displaced atoms or by leaving a part of itself behind, which is no lone defect's route. Such forms, and the hops whose proposed paths do so, were set aside. ", "r²SCAN": -4.29, "PBEsol": -4.47, "RPBE": -4.01}]}]}